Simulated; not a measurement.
{"property": "ideal compressive strength", "host": "PtAl2", "host_structure": "fluorite-type", "load": "compression along [1 1 1]", "series": ["Ideal strengths of fluorite-type PtAl2", "The ideal strength of fluorite-type crystals in compression along [1 1 1]"], "definition": "The crystal is shortened along [1 1 1], which is z, with its atoms and the other five stresses relaxed. The stress and strain along z count as positive in compression. The x axis is along [1 -1 0]. The ideal strength is the first peak of the true stress against the engineering strain, along a path that keeps the cell's periodicity and the symmetry that the load leaves. It is an upper bound for a crystal with no defects, and real ones usually fail far below it.", "method": "r²SCAN, PBEsol and RPBE each relaxed the crystal and followed its own path, in VASP 6.6.1 (a patched build), in a cell of 3 atoms with 2,744 k-points and Methfessel–Paxton smearing of 0.2 eV. All values are from plane waves to 600 eV and the PAW datasets Pt_sv_GW and Al. Stresses were corrected for the basis's Pulay stress. An optimiser of ours relaxed whatever the load's symmetry leaves free, until what was left should change the stress by about 1% or 0.02 GPa, though a point, even the peak, can be some 6% high where the crystal is about to give way. The highest point was then nudged, within that symmetry, and relaxed again more tightly. A fall of under 2% or 0.12 GPa isn't counted as a peak. The peak is the highest calculated point, so its strain can be off by half a step, and its stress can be about 2% low. The runs had no spin, and at the highest stress a start from parallel moments found no lower state. r²SCAN's path was tested near its highest stress, and further back if it was unstable there. The test took the phonons by finite displacements (Phonopy), at the 8 wavevectors of a supercell of 24 atoms with 216 k-points, and long waves in every direction from the elastic constants under that stress. It misses instabilities at other wavevectors, and any that has healed by that strain. Wavevectors are in the conventional cell's reciprocal vectors. There is no spin–orbit coupling, zero-point motion or temperature.", "known_errors": "Values of this sort haven't been checked against measurements. In a sample of cases, a finer k-mesh with less smearing moved most peaks by under 1%, but several metals' by up to 7%. Where a curve pauses, the mesh can also decide whether that pause counts as the first peak, and so change the value severalfold. Single points in a second code, our DFT code, on the same structures gave most peak stresses within 2%, and all over 1 GPa within 6%. A metal's first slope is less certain than its peak. ", "doubts": ["Some of these results are doubtful; see the notes after them."], "peak_stress_GPa": {"r2SCAN": 32.8, "PBEsol": null, "RPBE": 25.0}, "agreement": "The methods span 7.8 GPa, or 27% of their mean size.", "strain_at_the_peak_percent": {"r2SCAN": 22.0, "PBEsol": null, "RPBE": 22.0}, "how_the_path_ends": {"r2SCAN and RPBE": "The stress passes through a smooth peak.", "PBEsol": "The stress hadn't clearly fallen at a strain of 30.0%, where the path was ended. Its highest was 40.6 GPa."}, "earlier_instability": "In r²SCAN the path becomes unstable at about 7.0% strain and 10.3 GPa, which is 31% of its highest stress, by a soft phonon at q = (0.5, 0.5, 0.5). Beyond that the crystal would leave this path. It may fail there, or turn into a less symmetric form that carries more, which wasn't followed.", "peak_stress_over_modulus_under_this_load_r2SCAN": 0.243, "unstrained_crystal": {"space_group": "Fm-3m (225)", "conventional_cell_to_which_the_indices_refer": {"r2SCAN": {"a_ang": 5.899}, "PBEsol": {"a_ang": 5.896}, "RPBE": {"a_ang": 5.977}}, "modulus_under_this_load_from_the_elastic_constants_r2SCAN_GPa": 135, "the_same_from_a_parabola_through_the_path's_first_three_points_r2SCAN_GPa": 141, "structure_r2SCAN": {"cell_ang": [[-2.086, -1.204, 3.406], [2.086, -1.204, 3.406], [0.0, 2.408, 3.406]], "atoms_ang": ["Pt 0.000 0.000 0.000", "Al 0.000 0.000 2.554", "Al 0.000 0.000 7.663"]}}, "path_r2SCAN": {"columns": ["strain_percent", "stress_GPa", "energy_meV_per_atom", "volume_change_percent", "strain_along_x_percent", "strain_along_y_percent", "the_Al–Al_bond_that_stretches_most_ang"], "rows": ["0.0 | 0.0 | 0.0 | 0.0 | 0.0 | 0.0 | 2.949", "0.8 | 1.1 | 0.5 | -0.3 | 0.3 | 0.3 | 2.96", "2.0 | 2.65 | 2.9 | -0.6 | 0.7 | 0.7 | 2.977", "4.0 | 5.63 | 11.8 | -1.3 | 1.4 | 1.4 | 3.005", "6.0 | 8.92 | 27.9 | -2.1 | 2.1 | 2.1 | 3.033", "8.0 | 11.9 | 51.1 | -2.8 | 2.8 | 2.8 | 3.067", "10.0 | 14.9 | 81.5 | -3.6 | 3.5 | 3.5 | 3.103", "12.0 | 18.1 | 119.8 | -4.5 | 4.2 | 4.2 | 3.14", "14.0 | 21.2 | 166.0 | -5.4 | 4.9 | 4.9 | 3.178", "16.0 | 24.2 | 219.5 | -6.4 | 5.6 | 5.6 | 3.22", "18.0 | 27.1 | 281.1 | -7.4 | 6.3 | 6.3 | 3.265", "20.0 | 30.2 | 350.4 | -8.5 | 6.9 | 6.9 | 3.31", "22.0 | 32.8 | 428.2 | -9.7 | 7.6 | 7.6 | 3.36", "24.0 | 31.9 | 509.3 | -10.5 | 8.5 | 8.5 | 3.427"]}, "tests_of_stability_r2SCAN": {"columns": ["strain_percent", "lowest_phonon", "stiffness_of_the_softest_long_wave_GPa"], "rows": ["4.0 | 1.43 THz at q = (0.5, 0.5, 0.5) | 23.7", "6.0 | 0.76 THz at q = (0.5, 0.5, 0.5) | 7.4", "8.0 | 0.79i THz at q = (0.5, 0.5, 0.5) | -2.1", "14.0 | 2.37i THz at q = (0.5, 0.5, 0.5) | -33.2", "22.0 | 4.01i THz at q = (0.5, 0.5, 0.5) | -64.0"]}, "path_PBEsol_strain_percent_and_stress_GPa": "0.0 0.01; 0.8 1.06; 2.0 2.54; 4.0 5.24; 6.0 8.13; 8.0 10.9; 10.0 13.6; 12.0 16.3; 14.0 18.9; 16.0 20.7; 18.0 22.5; 20.0 24.5; 22.0 26.1; 24.0 25.9; 26.0 26.3; 28.0 32.0; 30.0 40.6", "path_RPBE_strain_percent_and_stress_GPa": "0.0 -0.01; 0.8 0.97; 2.0 2.34; 4.0 4.86; 6.0 7.63; 8.0 10.2; 10.0 12.9; 12.0 15.5; 14.0 17.8; 16.0 19.9; 18.0 21.6; 20.0 23.7; 22.0 25.0; 23.0 24.7; 24.0 23.9", "at_the_highest_stress_r2SCAN": {"space_group": "R-3m (166)", "stresses_xx_yy_zz_yz_xz_xy_GPa_tension_positive": [-0.05, -0.05, -32.8, 0.0, 0.0, 0.0], "bonds_in_the_cell_with_their_lengths_unstrained_and_here_ang": ["3 Al–Al: 2.95 to 3.36", "6 Pt–Al: 2.55 to 2.60", "2 Pt–Al: 2.55 to 2.40", "3 Al–Al: 2.95 to 2.64"], "structure": {"cell_ang": [[-2.244, -1.295, 2.657], [2.244, -1.295, 2.657], [0.0, 2.591, 2.657]], "atoms_ang": ["Pt 0.000 0.000 0.000", "Al 0.000 0.000 2.398", "Al 0.000 0.000 5.572"]}}, "notes_on_the_results": {"doubts": ["In PBEsol the structure changes abruptly, or the stress dips, just past 22.0% strain and 26.1 GPa, so its highest stress may be another form's."]}, "run_times": ["r²SCAN relaxation of the crystal, in VASP (3 atoms): 270 s on 16 vCPUs (AMD EPYC).", "r²SCAN relaxations along the path, in VASP, 2 runs (3 atoms): 139 to 1,255 s each on 16 vCPUs (AMD EPYC, Intel Xeon).", "r²SCAN single point at the peak, and a trial of moments, in VASP (3 atoms): 176 s on 16 vCPUs (Intel Xeon).", "r²SCAN phonons and stiffness of the unstrained crystal, in VASP (24 atoms): 1,418 s on 32 vCPUs (AMD EPYC).", "r²SCAN phonons and stiffness of the strained crystal, in VASP, 5 runs (24 atoms): 1,818 to 2,708 s each on 32 vCPUs (AMD EPYC, Intel Xeon).", "PBEsol relaxation of the crystal, in VASP (3 atoms): 20 s on 16 vCPUs (Intel Xeon).", "PBEsol relaxations along the path, in VASP (3 atoms): 521 s on 16 vCPUs (AMD EPYC).", "RPBE relaxation of the crystal, in VASP (3 atoms): 33 s on 16 vCPUs (AMD EPYC).", "RPBE relaxations along the path, in VASP (3 atoms): 425 s on 16 vCPUs (Intel Xeon)."]}